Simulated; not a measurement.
{"material": "Pnma GeS(001) on Pm-3m TlCl(100)", "family": "junctions of semiconductors and insulators", "design": {"substrate": "TlCl", "film": "GeS", "fit": 1}, "method": "One abrupt interface between two stoichiometric slabs in vacuum, at 0 K, with the film strained to the substrate. Indices are on the axes of each space group's standard setting. Each crystal was relaxed beforehand in r²SCAN+rVV10 in VASP. The learned potential PET-MAD ranked its faces and endings, and with D3 chose the arrangement, and but for magnetic metals and some other magnets set the film's thinning and inner displacements and each slab's far face, which DFT holds as they are. r²SCAN+rVV10 in our DFT code (PAW, 480 eV, dipole correction) relaxed up to 6 Å on each side of the interface, and the same atoms of each slab alone, for up to three pairs of endings. The values are those of the pair with the highest work of separation less the cost of its two cuts, which is the potential's less what the bare slabs gain in DFT. Band edges are those of the unstrained bulk crystals in HSE06, plus any spin–orbit shift, lined up by the atoms' potentials in each slab's middle, and followed to the interface along any field there. The spin–orbit shifts of TlCl are HSE06's own, on that build. They're how far the whole zone's edges move, against the mean potential, when the coupling is turned on. The spin–orbit shifts of GeS are from r²SCAN in VASP.", "check_against_measurements": {"summary": "The valence offsets were compared with published measurements on 103 pairs, whatever face was measured, and the conduction offsets on 40, many of them derived from measured gaps. They were 0.91 and 0.93 eV off (root mean square). Half of the valence offsets were within 0.38 eV, but 19 missed by over 1 eV, and the worst by 3.9 eV. Sorted afterwards, those with a face that is said to be made neutral by a partly filled plane, or with a warning of a field, did no better than predicting no change, and those with a gap of over 6 eV were about 1.2 eV off. The work and the dipole are unchecked. About a fifth of the library was added after this comparison: most of its magnets, ordered alloys and semimetals, every crystal of over 24 atoms, and those with Pr, Nd or a noble gas.", "properties": {"valence offset": {"bar": "missed, with a mean error in a change of 0.92 eV, against a bar of 0.35 and 1.76 for predicting no change", "least_change_taken_as_resolved": "0.95 eV"}, "conduction offset": {"bar": "missed, with a mean error in a change of 0.70 eV, against a bar of 0.35 and 1.42 for predicting no change", "least_change_taken_as_resolved": "0.95 eV"}}}, "warnings": ["Nothing tests how far the two crystals would react in time, or whether this interface could be grown. Other faces, endings or oxygen contents can give very different values."], "caution": "Some of these results are doubtful; see the notes after them.", "substrate": {"formula": "TlCl", "space_group": "Pm-3m", "lattice_lengths_A": [3.796, 3.796, 3.796], "face": "(100)", "cells_in_the_ending": 2, "outer_planes_before_relaxing": "Tl, Cl₂ at 1.9 Å", "on_the_relaxed_bare_face": "each element's outermost atom lies at a depth of 0.0 Å for Tl and 1.5 Å for Cl", "hse06_gap_eV": 2.22, "r2scan_rvv10_gap_without_spin_orbit_coupling_eV": 2.37, "spin_orbit_coupling_included": true, "bare_ionisation_energy_eV": 5.14, "bare_electron_affinity_eV": 2.92}, "film": {"formula": "GeS", "space_group": "Pnma", "lattice_lengths_A": [10.519, 3.602, 4.409], "face": "(001)", "cells_in_the_ending": 1, "outer_planes_before_relaxing": "Ge, S₂ at 1.6 Å, Ge at 2.2 Å", "on_the_relaxed_bare_face": "each element's outermost atom lies at a depth of 0.0 Å for Ge and 1.2 Å for S", "note": "The lattice lengths are the unstrained crystal's, and the bare levels the strained film's.", "hse06_gap_eV": 1.69, "r2scan_rvv10_gap_without_spin_orbit_coupling_eV": 1.3, "spin_orbit_coupling_included": true, "bare_ionisation_energy_eV": 5.11, "bare_electron_affinity_eV": 3.43}, "fit": "3 cells of GeS(001) on 8 of TlCl(100), with [010] along [011], in 115.3 Å² and 200 atoms; the film is strained by +2.1% and −0.6% in the plane and −0.1% along its normal", "values": {"valence_offset_eV": 0.43, "conduction_offset_eV": -0.1, "work_of_separation_J_per_m2": 0.22, "shortest_distance_across_A": 3.35, "interface_dipole_eV": 0.41, "alignment": "between types I and II, as the two conduction edges are nearly level"}, "standard_errors": {}, "definitions": {"valence_offset_eV": "The film's valence edge less the substrate's.", "conduction_offset_eV": "The film's conduction edge less the substrate's.", "work_of_separation_J_per_m2": "The energy to part the interface into two relaxed slabs, with the film still strained.", "shortest_distance_across_A": "The shortest distance between an atom of the substrate and one of the film.", "interface_dipole_eV": "How far joining raises the film's levels against the substrate's, from where a common vacuum level puts them."}, "search": ["the learned potential PET-MAD, with D3's dispersion, relaxed 32 placings, and has a work of separation of 0.20 J/m² for this one", "TlCl(100) is made neutral by a partly filled outer plane, and ends, before relaxing and in 2 cells of its face, in Tl, Cl₂ at 1.9 Å", "GeS ends, before relaxing and in one cell of its face, in Ge, S₂ at 1.6 Å, Ge at 2.2 Å"], "other_endings": [], "bonding": "shortest distance across 3.35 Å (Ge–Tl, the film's atom first); contacts within 1.17 times their covalent radii and 0.7 Å of both atoms' shortest: none", "structure": {"cell_A": [[7.592, 7.592, 0.0], [-7.592, 7.592, 0.0], [0.0, 0.0, 56.0]], "symbols": "Tl Cl Cl Tl Tl Cl Cl Tl Tl Cl Cl Tl Tl Cl Cl Tl Tl Cl Cl Tl Tl Cl Cl Tl Tl Cl Cl Tl Tl Cl Cl Tl Tl Cl Cl Tl Tl Cl Cl Tl Tl Cl Cl Tl Tl Cl Cl Tl Tl Cl Cl Tl Tl Cl Cl Tl Tl Cl Cl Tl Tl Cl Cl Tl Tl Cl Cl Tl Tl Cl Cl Tl Tl Cl Cl Tl Tl Cl Cl Tl Ge S S Ge Ge S S Ge Ge S S Ge Ge S S Ge Ge S S Ge Ge S S Ge Ge S S Ge Ge S S Ge Ge S S Ge Ge S S Ge Ge S S Ge Ge S S Ge Ge S S Ge Ge S S Ge Ge S S Ge Ge S S Ge Ge S S Ge Ge S S Ge Ge S S Ge Ge S S Ge Ge S S Ge Ge S S Ge Ge S S Ge Ge S S Ge Ge S S Ge Ge S S Ge Ge S S Ge Ge S S Ge Ge S S Ge Ge S S Ge", "substrate_atoms": 80, "positions_from_the_learned_potential_A": [[-7.59, 7.59, 6.6], [-1.9, 5.69, 8.09], [1.91, 5.7, 8.09], [7.59, 7.59, 10.32], [0.0, 3.8, 9.78], [-1.9, 5.69, 11.99], [1.9, 5.69, 11.99], [0.0, 0.0, 13.89], [-0.0, 3.8, 13.89], [-1.9, 5.69, 15.79], [1.9, 5.69, 15.79], [0.0, 0.0, 17.68], [-0.0, 3.8, 17.68], [-1.9, 5.7, 19.58], [1.9, 5.69, 19.58], [0.01, 0.04, 21.93], [0.04, 3.78, 21.32], [-1.91, 5.71, 23.4], [1.87, 5.69, 23.41], [-0.08, 3.92, 25.05], [-3.79, 3.79, 6.6], [-5.7, 9.49, 8.09], [-1.89, 9.5, 8.09], [3.79, 11.39, 10.32], [-3.8, 7.6, 9.78], [-5.69, 9.49, 11.99], [-1.9, 9.49, 11.99], [3.8, 11.39, 13.89], [-3.8, 7.59, 13.89], [-5.69, 9.49, 15.79], [-1.9, 9.49, 15.79], [3.8, 11.39, 17.68], [-3.8, 7.59, 17.68], [1.9, 1.9, 19.57], [-1.92, 9.49, 19.59], [3.8, 11.38, 21.78], [-3.85, 7.62, 21.3], [-5.67, 9.5, 23.56], [-1.88, 9.52, 23.61], [-3.71, 7.5, 25.02], [-3.79, 11.39, 6.6], [1.9, 9.49, 8.09], [-1.89, 1.91, 8.09], [3.79, 3.8, 10.32], [3.8, 7.6, 9.78], [1.9, 9.49, 11.99], [5.69, 9.49, 11.99], [3.8, 3.8, 13.89], [3.8, 7.59, 13.89], [1.9, 9.49, 15.79], [5.69, 9.49, 15.79], [3.8, 3.8, 17.68], [3.8, 7.59, 17.68], [1.9, 9.49, 19.56], [5.7, 9.49, 19.58], [-3.79, 11.34, 21.91], [3.84, 7.52, 21.27], [1.82, 9.56, 23.41], [-1.88, 1.93, 23.52], [3.64, 7.71, 24.93], [0.0, 7.59, 6.6], [-1.9, 13.28, 8.09], [-5.69, 5.7, 8.09], [-0.0, 7.59, 10.32], [0.0, 11.39, 9.78], [-1.9, 13.29, 11.99], [1.9, 13.29, 11.99], [-0.0, 7.59, 13.89], [-0.0, 11.39, 13.89], [-1.9, 13.29, 15.79], [1.9, 13.29, 15.79], [-0.0, 7.59, 17.68], [-0.0, 11.39, 17.68], [5.68, 5.7, 19.55], [-5.69, 5.71, 19.59], [-0.03, 7.63, 21.76], [-0.05, 11.46, 21.32], [-1.88, 13.26, 23.42], [1.87, 13.28, 23.56], [0.09, 11.31, 25.08], [-3.11, 4.63, 49.4], [-1.14, 5.19, 48.12], [-4.58, 6.09, 48.14], [0.58, 3.48, 47.65], [-3.11, 7.16, 46.53], [-0.87, 2.4, 46.06], [-4.8, 8.85, 45.99], [-2.56, 4.08, 45.33], [-6.3, 7.82, 44.4], [-1.04, 5.09, 43.74], [-4.64, 6.16, 43.67], [0.63, 3.41, 43.11], [-3.16, 7.21, 42.07], [-0.84, 2.36, 41.51], [-4.85, 8.9, 41.46], [-2.53, 4.05, 40.91], [-6.32, 7.84, 39.86], [-1.05, 5.1, 39.31], [-4.64, 6.16, 39.26], [0.63, 3.41, 38.71], [-3.16, 7.21, 37.66], [-0.84, 2.36, 37.1], [-4.85, 8.9, 37.05], [-2.53, 4.05, 36.5], [-6.32, 7.84, 35.45], [-1.05, 5.1, 34.91], [-4.64, 6.16, 34.86], [0.63, 3.41, 34.3], [-3.16, 7.21, 33.26], [-0.84, 2.36, 32.7], [-4.83, 8.88, 32.61], [-2.5, 4.03, 31.98], [-6.35, 7.87, 31.03], [-1.01, 5.06, 30.36], [-4.66, 6.18, 30.28], [0.68, 3.38, 29.81], [-3.24, 7.29, 28.7], [-0.8, 2.29, 28.23], [-4.96, 9.01, 28.21], [0.66, 0.81, 26.94], [1.96, 9.69, 49.4], [3.92, 10.26, 48.12], [0.49, 11.15, 48.14], [5.64, 8.54, 47.65], [1.95, 12.22, 46.53], [4.19, 7.46, 46.06], [0.26, 13.92, 45.99], [2.5, 9.14, 45.33], [-1.24, 12.88, 44.4], [4.02, 10.15, 43.74], [0.42, 11.22, 43.67], [5.69, 8.47, 43.11], [1.9, 12.27, 42.07], [4.22, 7.42, 41.51], [0.21, 13.96, 41.46], [2.53, 9.12, 40.91], [-1.26, 12.91, 39.86], [4.01, 10.17, 39.31], [0.42, 11.22, 39.26], [5.69, 8.47, 38.71], [1.9, 12.27, 37.66], [4.22, 7.42, 37.1], [0.21, 13.96, 37.05], [2.53, 9.12, 36.5], [-1.26, 12.91, 35.45], [4.01, 10.17, 34.91], [0.42, 11.22, 34.86], [5.69, 8.47, 34.3], [1.9, 12.27, 33.26], [4.22, 7.42, 32.69], [0.23, 13.94, 32.61], [2.55, 9.09, 31.98], [-1.29, 12.92, 31.03], [4.05, 10.14, 30.39], [0.4, 11.24, 30.29], [5.75, 8.46, 29.9], [1.83, 12.33, 28.7], [4.28, 7.38, 28.33], [0.13, 14.06, 28.3], [5.76, 5.9, 27.04], [-0.57, 7.16, 49.4], [1.39, 7.73, 48.12], [-2.04, 8.62, 48.14], [3.11, 6.01, 47.65], [-0.58, 9.69, 46.53], [1.66, 4.93, 46.06], [-2.27, 11.38, 45.99], [-0.03, 6.61, 45.33], [-3.77, 10.35, 44.4], [1.49, 7.62, 43.74], [-2.11, 8.69, 43.67], [3.16, 5.94, 43.11], [-0.63, 9.74, 42.07], [1.69, 4.89, 41.51], [-2.32, 11.43, 41.46], [0.0, 6.58, 40.91], [-3.79, 10.38, 39.86], [1.48, 7.63, 39.31], [-2.11, 8.69, 39.26], [3.16, 5.94, 38.71], [-0.63, 9.74, 37.66], [1.69, 4.89, 37.1], [-2.32, 11.43, 37.05], [0.0, 6.58, 36.5], [-3.79, 10.38, 35.45], [1.48, 7.63, 34.91], [-2.11, 8.69, 34.86], [3.16, 5.94, 34.3], [-0.63, 9.74, 33.26], [1.69, 4.89, 32.7], [-2.3, 11.41, 32.61], [0.02, 6.55, 31.97], [-3.82, 10.39, 31.02], [1.51, 7.59, 30.38], [-2.13, 8.71, 30.28], [3.18, 5.89, 29.87], [-0.7, 9.82, 28.69], [1.75, 4.85, 28.2], [-2.42, 11.52, 28.28], [3.23, 3.38, 26.92]], "relaxed_positions_A": [[-7.59, 7.59, 6.6], [-1.9, 5.69, 8.09], [1.91, 5.7, 8.09], [7.59, 7.59, 10.32], [0.0, 3.8, 9.78], [-1.9, 5.69, 11.99], [1.9, 5.69, 11.99], [0.0, 0.0, 13.89], [0.0, 3.8, 13.89], [-1.9, 5.69, 15.79], [1.9, 5.69, 15.79], [0.0, 0.0, 17.68], [0.0, 3.8, 17.68], [-1.91, 5.7, 19.62], [1.89, 5.7, 19.6], [0.0, 0.03, 21.83], [0.01, 3.8, 21.3], [-1.93, 5.72, 23.49], [1.86, 5.68, 23.43], [-0.05, 3.88, 24.95], [-3.79, 3.79, 6.6], [-5.7, 9.49, 8.09], [-1.89, 9.5, 8.09], [3.79, 11.39, 10.32], [-3.8, 7.6, 9.78], [-5.69, 9.49, 11.99], [-1.9, 9.49, 11.99], [3.8, 11.39, 13.89], [-3.8, 7.59, 13.89], [-5.69, 9.49, 15.79], [-1.9, 9.49, 15.79], [3.8, 11.39, 17.68], [-3.8, 7.59, 17.68], [1.89, 1.9, 19.59], [-1.91, 9.49, 19.61], [3.79, 11.39, 21.81], [-3.82, 7.6, 21.29], [-5.68, 9.49, 23.48], [-1.91, 9.53, 23.6], [-3.8, 7.57, 24.93], [-3.79, 11.39, 6.6], [1.9, 9.49, 8.09], [-1.89, 1.91, 8.09], [3.79, 3.8, 10.32], [3.8, 7.6, 9.78], [1.9, 9.49, 11.99], [5.69, 9.49, 11.99], [3.8, 3.8, 13.89], [3.8, 7.59, 13.89], [1.9, 9.49, 15.79], [5.69, 9.49, 15.79], [3.8, 3.8, 17.68], [3.8, 7.59, 17.68], [1.9, 9.49, 19.6], [5.68, 9.49, 19.6], [-3.8, 11.35, 21.81], [3.81, 7.56, 21.25], [1.81, 9.58, 23.48], [-1.88, 1.93, 23.5], [3.7, 7.66, 24.79], [0.0, 7.59, 6.6], [-1.9, 13.28, 8.09], [-5.69, 5.7, 8.09], [-0.0, 7.59, 10.32], [0.0, 11.39, 9.78], [-1.9, 13.29, 11.99], [1.9, 13.29, 11.99], [0.0, 7.59, 13.89], [0.0, 11.39, 13.89], [-1.9, 13.29, 15.79], [1.9, 13.29, 15.79], [0.0, 7.59, 17.68], [0.0, 11.39, 17.68], [5.68, 5.71, 19.57], [-5.69, 5.7, 19.61], [-0.03, 7.63, 21.8], [-0.02, 11.43, 21.29], [-1.88, 13.24, 23.36], [1.85, 13.3, 23.54], [0.0, 11.4, 24.97], [-3.1, 4.63, 49.21], [-1.13, 5.19, 47.93], [-4.57, 6.09, 47.95], [0.59, 3.48, 47.46], [-3.11, 7.16, 46.34], [-0.87, 2.4, 45.87], [-4.79, 8.85, 45.81], [-2.55, 4.08, 45.14], [-6.29, 7.82, 44.21], [-1.03, 5.09, 43.56], [-4.63, 6.16, 43.48], [0.64, 3.41, 42.92], [-3.16, 7.2, 41.88], [-0.84, 2.36, 41.32], [-4.84, 8.9, 41.27], [-2.52, 4.05, 40.72], [-6.32, 7.84, 39.67], [-1.04, 5.1, 39.12], [-4.63, 6.16, 39.07], [0.64, 3.41, 38.52], [-3.16, 7.2, 37.47], [-0.84, 2.36, 36.92], [-4.84, 8.9, 36.86], [-2.52, 4.05, 36.31], [-6.32, 7.84, 35.27], [-1.04, 5.1, 34.72], [-4.63, 6.16, 34.67], [0.64, 3.41, 34.11], [-3.16, 7.2, 33.07], [-0.83, 2.36, 32.51], [-4.82, 8.88, 32.43], [-2.48, 4.02, 31.78], [-6.33, 7.86, 30.84], [-0.99, 5.04, 30.16], [-4.63, 6.15, 30.16], [0.7, 3.36, 29.62], [-3.23, 7.29, 28.56], [-0.79, 2.28, 28.03], [-4.96, 9.01, 28.18], [0.71, 0.77, 26.84], [1.96, 9.69, 49.21], [3.93, 10.26, 47.93], [0.49, 11.15, 47.95], [5.65, 8.54, 47.46], [1.95, 12.22, 46.34], [4.2, 7.46, 45.87], [0.27, 13.91, 45.81], [2.51, 9.14, 45.14], [-1.23, 12.88, 44.21], [4.03, 10.15, 43.56], [0.43, 11.22, 43.48], [5.7, 8.47, 42.92], [1.9, 12.27, 41.88], [4.23, 7.42, 41.32], [0.22, 13.96, 41.27], [2.54, 9.11, 40.72], [-1.26, 12.91, 39.67], [4.02, 10.16, 39.12], [0.43, 11.22, 39.07], [5.7, 8.47, 38.52], [1.9, 12.27, 37.47], [4.23, 7.42, 36.92], [0.22, 13.96, 36.86], [2.54, 9.11, 36.31], [-1.26, 12.91, 35.27], [4.02, 10.16, 34.72], [0.43, 11.22, 34.67], [5.7, 8.47, 34.11], [1.9, 12.27, 33.07], [4.23, 7.41, 32.51], [0.24, 13.94, 32.42], [2.57, 9.07, 31.78], [-1.27, 12.91, 30.84], [4.07, 10.12, 30.18], [0.44, 11.21, 30.15], [5.76, 8.44, 29.71], [1.84, 12.34, 28.55], [4.29, 7.36, 28.13], [0.13, 14.07, 28.26], [5.81, 5.86, 26.93], [-0.57, 7.16, 49.21], [1.4, 7.72, 47.93], [-2.04, 8.62, 47.95], [3.12, 6.01, 47.46], [-0.58, 9.69, 46.34], [1.66, 4.93, 45.87], [-2.26, 11.38, 45.81], [-0.02, 6.61, 45.14], [-3.76, 10.35, 44.21], [1.5, 7.62, 43.56], [-2.1, 8.69, 43.48], [3.17, 5.94, 42.92], [-0.63, 9.74, 41.88], [1.69, 4.89, 41.32], [-2.31, 11.43, 41.27], [0.01, 6.58, 40.72], [-3.79, 10.38, 39.67], [1.49, 7.63, 39.12], [-2.1, 8.69, 39.07], [3.17, 5.94, 38.52], [-0.63, 9.74, 37.47], [1.69, 4.89, 36.92], [-2.31, 11.43, 36.86], [0.01, 6.58, 36.31], [-3.79, 10.38, 35.27], [1.49, 7.63, 34.72], [-2.1, 8.69, 34.67], [3.17, 5.94, 34.11], [-0.63, 9.74, 33.07], [1.7, 4.88, 32.51], [-2.29, 11.41, 32.42], [0.03, 6.53, 31.77], [-3.81, 10.38, 30.84], [1.53, 7.57, 30.18], [-2.1, 8.69, 30.16], [3.2, 5.88, 29.69], [-0.69, 9.81, 28.54], [1.77, 4.84, 28.01], [-2.43, 11.52, 28.22], [3.27, 3.34, 26.81]], "largest_force_eV_per_A": 0.048}, "notes_on_the_results": {"warnings": ["TlCl's bare levels, and so the dipole, are those of its partly filled plane, and may be far from a real surface's. So may the line-up, where the crystals hardly bond.", "The comparison with measurements had no search of the whole zone, and took every spin–orbit shift from r²SCAN, so it doesn't test how the edges of TlCl are found here."]}, "run_times": ["structure search with the learned potential PET-MAD and D3 (200 atoms): 336 s on 16 vCPUs (Intel Xeon).", "r²SCAN+rVV10 potentials and edges of a bulk crystal in our DFT code, 2 runs (2 to 8 atoms): 4 to 6 s each on 16 vCPUs (AMD EPYC, Intel Xeon).", "HSE06 band edges of a bulk crystal in our DFT code, 2 runs (2 to 8 atoms): 4 to 6 s each on 16 vCPUs (AMD EPYC).", "r²SCAN+rVV10 relaxation of a slab in our DFT code, 3 runs (80 to 200 atoms): 89 to 1,404 s each on 16 vCPUs (Intel Xeon).", "r²SCAN+rVV10 single point of a slab in our DFT code, 3 runs (80 to 200 atoms): 35 to 198 s each on 16 vCPUs (Intel Xeon).", "HSE06 band edges of TlCl, at listed points and over the zone, in our DFT code (2 atoms): 6 s on 16 vCPUs (AMD EPYC).", "HSE06 band edges of TlCl over the zone, without and with spin–orbit coupling, each started from r²SCAN, in our DFT code (2 atoms): 19 s on 16 vCPUs (Intel Xeon).", "HSE06 band edges of GeS, at listed points and over the zone, in our DFT code (8 atoms): 12 s on 16 vCPUs (AMD EPYC)."]}